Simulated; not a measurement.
{"formula": "Ba8NiAu2", "space_group": "C2/m", "property": "orbital make-up of the electronic states", "method": {"name": "r²SCAN, with Löwdin's projections of the states", "program": "our DFT code", "known_error": "In our tests on 61 crystals, our DFT code and VASP agreed within 0.05 eV on a centre and 1 point on a share nine times in ten, but another choice of orbitals often changes a share by 10 to 60% of itself, and typically moves a centre by 0.1 eV, or by 0.3 for an early metal's d and 0.7 for a metal's p."}, "notes": ["Our DFT code projects the states on free atoms' orbitals, made orthogonal by Löwdin's method, and our own script averages over energy, so counts and shares are approximate.", "A shell's centre is the mean energy of the middle 80% of its filled states, over all its element's atoms, and its marks are the means around their 10% and 90% points. Its count includes its share of the bonds, so a formally empty shell has one too.", "Energies are from the Fermi level, and states are counted down to −12 eV, or −17 for Ba 5p. A shell may have gaps between its marks, so its centre is a mean and needn't be a level. Weight in a distant band can pull a mark far out, and the centre too.", "Densities of states are of both spins, and are converged to about 5%, except beside narrow peaks and in dips. Those at the Fermi level are averaged over about 0.1 eV, so beside a steep edge they take in its tail.", "The rest of the states lies in shells that aren't named, such as most elements' outer s, or in no orbital, as between the atoms. Most metals' empty p shells aren't projected on, so their neighbours' counts and shares take in part of that weight.", "The empty d shell of Ba is projected on for the shares, and not for the counts.", "The d shell of Ba is wide enough to take in part of the neighbours' states, so its weight at the Fermi level can be too high.", "These states are calculated without spin–orbit coupling, which would split Au 5d and Ba 5p.", "The remaining notes are on the crystal's structure and ground state.", "r²SCAN can give a metal moments that are too large, or that the real one lacks, and can choose the wrong order."], "caution": "The crystal's structure or ground state is in some doubt; see the notes after the results.", "values": {"filled_shells": {"Ba 5p": {"electrons_per_atom": 6.0, "centre_eV": -14.56, "lower_mark_eV": -14.9, "upper_mark_eV": -14.3}, "Ni 3d": {"electrons_per_atom": 9.2, "centre_eV": -1.56, "lower_mark_eV": -1.7, "upper_mark_eV": -1.5}, "Au 5d": {"electrons_per_atom": 9.8, "centre_eV": -4.72, "lower_mark_eV": -4.8, "upper_mark_eV": -4.7}}, "states_at_the_fermi_level_per_eV_per_atom": 0.86, "mean_states_per_eV_per_atom_in_ranges_from_the_fermi_level": {"−1.5 to 0 eV": 0.81, "−0.3 to 0 eV": 0.79, "0 to 0.3 eV": 1.15, "0 to 1.5 eV": 1.55}, "shares_at_the_fermi_level_percent": {"Ba 5d": 78, "Ni 3d": 1, "Au 5d": 1, "the rest": 20}, "states_at_the_fermi_level_per_eV_per_atom_of_its_element": {"Ba 5d": 0.92, "Ni 3d": 0.12, "Au 5d": 0.033}}, "structure": {"cell": {"a": 14.015, "b": 10.13, "c": 7.867, "beta": 108.15}, "sites": [["Ba", "4i", 0.1333, 0, 0.7579], ["Ba", "4i", 0.424, 0, 0.2387], ["Ba", "8j", 0.1432, 0.2035, 0.2508], ["Ni", "2a", 0, 0, 0], ["Au", "4i", 0.311, 0, 0.5486]], "relaxed_in": "r²SCAN", "starting_structure": "a guess, made by putting other elements into a known structure and scaling its cell"}, "ground_state": {"method": "r²SCAN", "program": "our DFT code", "energy_above_hull_meV_per_atom": 40, "magnetic_order": "ferromagnetic", "kind_of_order_is_decided_in_this_method": false}, "notes_on_the_results": {"notes": ["Within 1.5 eV of the Fermi level the density of states, per eV and atom and averaged over about 0.1 eV, is highest (3.31) at the lower end of that range. Within 1.5 eV of the Fermi level it is lowest (0.54) at −0.70 eV.", "The remaining notes are on the crystal's structure and ground state.", "The magnetic order is undecided, since no order with opposed spins was tried."]}, "run_times": {"this_property": ["Our DFT code, r²SCAN single point with density of states, 5 runs (11 atoms, 576-point k-mesh for the density of states, spin-polarised): from 3.4 min (5×5×5 k-mesh) to 26 min (7×7×7 k-mesh) on 16 vCPUs, summing to 49 min.", "Our DFT code, r²SCAN single point with density of states, 3 runs (11 atoms, 7×7×7 k-mesh, 576-point k-mesh for the density of states, spin-polarised): 7.2 to 11 min each on 32 vCPUs (Intel Xeon), summing to 26 min.", "Together these used 27 vCPU-hours.", "Of these, the runs added for the analysis of the shells (methods run: r²SCAN) used 14 vCPU-hours.", "Of these, the runs added for the analysis of the Fermi level (methods run: r²SCAN) used 13 vCPU-hours.", "A calculation may also rest on runs that weren't added for it."]}}